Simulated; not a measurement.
{"material": "amorphous Si₈₆Mg₁₄ oxynitride with 17% N", "family": "silicate, aluminate and oxynitride glasses", "design": {"Al": 0, "Mg": 14, "Sr": 0, "La": 0, "Y": 0, "Sc": 0, "Ta": 0, "Ti": 0, "nitrogen": 17}, "nominal_atomic_percent": {"Si": 31.68, "Mg": 5.16, "O": 52.42, "N": 10.74}, "method": "One small cell of this glass, which a learned potential quenched from the melt. r²SCAN in the DFT code relaxed the atoms without spin, in a cell whose volume the potential had set, and HSE06 was run on the result. A gap lies between a cell's highest filled and lowest empty levels at Γ, so tail and defect states count. The formation energy is from the elements' crystals and O₂ and N₂ molecules, with no correction. The quench is many orders of magnitude faster than any real melt's, and the glass has no hydrogen or pores, so a deposited film may be denser or lighter. This composition may crystallise, unmix or lose nitrogen when it is really melted.", "check_against_measurements": "None of these values has been checked against measurements.", "atoms_in_the_cell": {"Mg": 4, "N": 8, "O": 40, "Si": 24}, "shows_crystalline_order": false, "formation_energy_ev_per_atom": -2.513, "r2scan_gap_ev": 3.87, "hse06_gap_ev": 4.837, "relaxation": {"converged": true, "steps": 5, "energy_change_ev": -0.098, "largest_force_left_ev_per_angstrom": 0.06}, "structure_from_the_learned_potential": {"cubic_cell_side_angstrom": 10.081, "positions_angstrom": {"Mg": [[2.13, 0.93, 2.841], [3.085, 2.516, 8.376], [7.365, 8.854, 8.843], [0.01, 3.2, 9.077]], "N": [[8.799, 6.038, 7.109], [3.432, 4.452, 7.989], [5.529, 9.236, 8.171], [2.625, 9.849, 0.962], [1.065, 5.234, 6.612], [3.98, 4.881, 2.8], [3.256, 2.306, 1.698], [6.039, 6.953, 6.735]], "O": [[7.689, 7.24, 9.741], [8.988, 2.314, 0.281], [4.16, 4.509, 0.302], [5.247, 0.186, 1.687], [0.161, 6.787, 4.561], [2.287, 2.898, 6.277], [6.87, 8.882, 5.018], [2.468, 0.765, 4.671], [5.11, 7.089, 4.009], [9.417, 9.326, 4.202], [1.543, 1.88, 9.354], [6.217, 6.128, 1.714], [1.99, 9.697, 8.329], [6.482, 1.696, 7.716], [6.192, 4.104, 3.929], [7.457, 6.333, 4.545], [6.904, 4.406, 6.294], [7.323, 8.303, 2.091], [1.592, 4.651, 1.417], [9.007, 2.826, 7.52], [7.415, 0.563, 3.178], [8.123, 0.979, 5.75], [0.989, 7.422, 8.174], [4.035, 1.231, 6.947], [4.429, 1.338, 9.437], [3.701, 4.949, 5.352], [7.477, 0.124, 0.448], [9.088, 6.101, 1.54], [8.576, 0.374, 8.338], [1.196, 8.753, 5.905], [3.778, 7.471, 1.867], [4.452, 6.825, 8.993], [3.411, 7.964, 6.928], [6.212, 5.034, 8.644], [4.346, 2.564, 4.627], [0.252, 5.257, 9.414], [0.061, 9.956, 0.228], [9.016, 4.424, 4.713], [1.641, 8.618, 3.184], [1.322, 7.253, 0.945]], "Si": [[8.843, 0.815, 9.956], [7.397, 4.71, 4.787], [4.812, 6.393, 2.537], [4.577, 5.188, 8.958], [7.049, 5.643, 7.358], [4.841, 7.779, 7.718], [6.308, 7.364, 5.076], [4.007, 0.979, 0.948], [9.777, 5.592, 5.596], [4.551, 4.115, 4.202], [1.914, 8.448, 7.308], [0.527, 5.83, 0.917], [2.368, 8.238, 1.724], [2.648, 4.519, 6.537], [5.199, 0.754, 8.035], [3.27, 1.776, 5.564], [8.065, 1.59, 7.26], [6.813, 9.838, 1.904], [1.539, 0.29, 9.734], [7.604, 6.898, 1.215], [0.603, 8.351, 4.462], [7.976, 9.978, 4.566], [3.191, 4.015, 1.529], [0.228, 6.026, 7.937]]}}, "structure_relaxed_by_dft": {"cubic_cell_side_angstrom": 10.081, "positions_angstrom": {"Mg": [[2.144, 0.979, 2.827], [3.06, 2.523, 8.34], [7.349, 8.849, 8.829], [10.045, 3.187, 9.084]], "N": [[8.797, 5.999, 7.112], [3.432, 4.472, 8.011], [5.509, 9.242, 8.155], [2.619, 9.872, 0.971], [1.075, 5.246, 6.604], [3.981, 4.9, 2.817], [3.277, 2.321, 1.682], [6.025, 6.942, 6.746]], "O": [[7.701, 7.258, 9.752], [8.971, 2.3, 0.287], [4.196, 4.537, 0.324], [5.257, 0.189, 1.671], [0.145, 6.766, 4.562], [2.3, 2.924, 6.287], [6.889, 8.868, 5.035], [2.416, 0.807, 4.663], [5.136, 7.102, 4.015], [9.418, 9.304, 4.199], [1.531, 1.881, 9.343], [6.228, 6.138, 1.711], [1.988, 9.689, 8.33], [6.462, 1.696, 7.677], [6.198, 4.123, 3.917], [7.483, 6.326, 4.589], [6.878, 4.397, 6.29], [7.331, 8.3, 2.107], [1.611, 4.658, 1.404], [8.993, 2.809, 7.522], [7.412, 0.558, 3.181], [8.127, 0.975, 5.74], [0.963, 7.423, 8.186], [4.002, 1.224, 6.919], [4.425, 1.355, 9.413], [3.744, 4.95, 5.377], [7.488, 0.099, 0.453], [9.105, 6.105, 1.542], [8.55, 0.362, 8.335], [1.19, 8.73, 5.91], [3.802, 7.491, 1.872], [4.474, 6.836, 9.015], [3.394, 7.928, 6.945], [6.217, 5.019, 8.65], [4.312, 2.566, 4.588], [0.248, 5.253, 9.411], [0.058, 9.962, 0.213], [9.011, 4.397, 4.731], [1.641, 8.594, 3.183], [1.344, 7.253, 0.942]], "Si": [[8.831, 0.812, 9.946], [7.402, 4.701, 4.797], [4.831, 6.401, 2.554], [4.586, 5.2, 8.976], [7.033, 5.618, 7.361], [4.83, 7.776, 7.728], [6.33, 7.355, 5.093], [4.028, 0.997, 0.926], [9.766, 5.573, 5.607], [4.563, 4.12, 4.218], [1.905, 8.428, 7.318], [0.54, 5.826, 0.911], [2.38, 8.24, 1.725], [2.674, 4.543, 6.546], [5.179, 0.755, 7.995], [3.245, 1.798, 5.546], [8.051, 1.586, 7.256], [6.822, 9.831, 1.903], [1.526, 0.302, 9.725], [7.615, 6.904, 1.218], [0.603, 8.325, 4.465], [7.98, 9.968, 4.562], [3.227, 4.036, 1.531], [0.229, 6.014, 7.933]]}}, "run_times": ["a learned potential's quench at 7 K/ps in LAMMPS, 4 melts to a run, 4 runs (396 to 404 atoms): 3,945 to 4,197 s each on 4 vCPUs (AMD EPYC).", "a learned potential's quench of 6 small cells in LAMMPS (79 atoms): 207 s on 4 vCPUs (AMD EPYC).", "r²SCAN relaxation, 6 runs (76 to 84 atoms): 22 to 76 s each on 16 vCPUs (AMD EPYC, Intel Xeon).", "r²SCAN single point, 6 runs (76 to 84 atoms): 6 to 9 s each on 16 vCPUs (AMD EPYC).", "HSE06 single point, 6 runs (76 to 84 atoms): 13 to 40 s each on 16 vCPUs (AMD EPYC, Intel Xeon)."]}